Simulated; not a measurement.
{"series": "Crystals of B and Rh", "what_changes": "the composition, and with it the structure", "about": "These values are gathered from the members' own records, and the series may have further members that aren't given here. A pair of members is compared in the methods that have both. The methods disagree on it if two put it in opposite orders, each by more than any stated margin, and it's otherwise too close to tell if one is within that margin. Signs are counted likewise. A percentage is null where the mean size is within the margin. Agreement between methods doesn't show that they're right.", "quantities": [{"quantity": "the static energy of formation from the elements, in eV an atom", "methods_and_checks": ["Plane-wave PAW DFT, with no Hubbard U or spin–orbit coupling. rev-vdW-DF2 made the structures, and the other functionals are single points on those. Each energy had a search for lower electronic states, and is extrapolated to no smearing. optB88-vdW is close kin to rev-vdW-DF2, so their agreement shows little, and RPBE has no dispersion, which leaves layered and molecular crystals strained or unbound. B is counted from α-boron. This sort of solid hasn't been checked against measurements here."], "members": [{"member": "RhB in P6_3/mmc (194)", "rev-vdW-DF2": -0.378, "r²SCAN+rVV10": -0.435, "optB88-vdW": -0.342, "RPBE": -0.395}, {"member": "Rh5B4 in P6_3/mmc (194)", "rev-vdW-DF2": -0.356, "r²SCAN+rVV10": -0.408, "optB88-vdW": -0.334, "RPBE": -0.377}, {"member": "Rh2B in Pnma (62)", "rev-vdW-DF2": -0.201, "r²SCAN+rVV10": -0.23, "optB88-vdW": -0.179, "RPBE": -0.214}, {"member": "Rh7B3 in P6_3mc (186)", "rev-vdW-DF2": -0.235, "r²SCAN+rVV10": -0.263, "optB88-vdW": -0.212, "RPBE": -0.255}], "agreement": {"margin": 0.01, "all methods": {"on_each_member's_sign": {"agree": 4, "disagree": 0}, "on_each_pair's_order": {"agree": 5, "disagree": 0, "too_close_to_tell": 1}}, "r²SCAN+rVV10 against rev-vdW-DF2": {"on_each_member's_sign": {"agree": 4, "disagree": 0}, "on_each_pair's_order": {"agree": 6, "disagree": 0}, "mean_difference": -0.0415, "mean_absolute_difference_as_percent_of_the_mean_size": 14.2, "mean_absolute_difference_in_changes_between_members_as_percent_of_their_mean_size": 16.9}, "optB88-vdW against rev-vdW-DF2": {"on_each_member's_sign": {"agree": 4, "disagree": 0}, "on_each_pair's_order": {"agree": 5, "disagree": 0, "too_close_to_tell": 1}, "mean_difference": 0.0257, "mean_absolute_difference_as_percent_of_the_mean_size": 8.8, "mean_absolute_difference_in_changes_between_members_as_percent_of_their_mean_size": 6.6}, "RPBE against rev-vdW-DF2": {"on_each_member's_sign": {"agree": 4, "disagree": 0}, "on_each_pair's_order": {"agree": 6, "disagree": 0}, "mean_difference": -0.0178, "mean_absolute_difference_as_percent_of_the_mean_size": 6.1, "mean_absolute_difference_in_changes_between_members_as_percent_of_their_mean_size": 4.1}}}]}